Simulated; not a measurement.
{"material": "R-3c Ga₂O₃(0001) on Fm-3m Na₂Te(111)", "family": "junctions of semiconductors and insulators", "design": {"substrate": "Na2Te", "film": "Ga2O3 R-3c", "fit": 1}, "method": "One abrupt interface between two stoichiometric slabs in vacuum, at 0 K, with the film strained to the substrate. Indices are on the axes of each space group's standard setting. Each crystal was relaxed beforehand in r²SCAN+rVV10 in VASP. The learned potential PET-MAD ranked its faces and endings, and with D3 chose the arrangement, and but for magnetic metals and some other magnets set the film's thinning and inner displacements and each slab's far face, which DFT holds as they are. r²SCAN+rVV10 in our DFT code (PAW, 480 eV, dipole correction) relaxed up to 6 Å on each side of the interface, and the same atoms of each slab alone, for up to three pairs of endings. The values are those of the pair with the highest work of separation less the cost of its two cuts, which is the potential's less what the bare slabs gain in DFT. Band edges are those of the unstrained bulk crystals in HSE06, plus any spin–orbit shift from r²SCAN in VASP, lined up by the atoms' potentials in each slab's middle, and followed to the interface along any field there.", "check_against_measurements": {"summary": "The valence offsets were compared with published measurements on 103 pairs, whatever face was measured, and the conduction offsets on 40, many of them derived from measured gaps. They were 0.91 and 0.93 eV off (root mean square). Half of the valence offsets were within 0.38 eV, but 19 missed by over 1 eV, and the worst by 3.9 eV. Sorted afterwards, those with a face that is said to be made neutral by a partly filled plane, or with a warning of a field, did no better than predicting no change, and those with a gap of over 6 eV were about 1.2 eV off. The work and the dipole are unchecked. About a fifth of the library was added after this comparison: most of its magnets, ordered alloys and semimetals, every crystal of over 24 atoms, and those with Pr, Nd or a noble gas.", "properties": {"valence offset": {"bar": "missed, with a mean error in a change of 0.92 eV, against a bar of 0.35 and 1.76 for predicting no change", "least_change_taken_as_resolved": "0.95 eV"}, "conduction offset": {"bar": "missed, with a mean error in a change of 0.70 eV, against a bar of 0.35 and 1.42 for predicting no change", "least_change_taken_as_resolved": "0.95 eV"}}}, "known_limit": "Our DFT code often warns that a k-mesh, which is shifted off Γ, lacks the crystal's symmetry. For 107 bulk crystals with that warning, the HSE06 gaps were within 0.1 eV of VASP's. Its effect on the slabs is untested.", "warnings": ["Nothing tests how far the two crystals would react in time, or whether this interface could be grown. Other faces, endings or oxygen contents can give very different values."], "substrate": {"formula": "Na2Te", "space_group": "Fm-3m", "lattice_lengths_A": [7.223, 7.223, 7.223], "face": "(111)", "cells_in_the_ending": 1, "outer_planes_before_relaxing": "Na, Te at 1.0 Å, Na at 2.1 Å", "on_the_relaxed_bare_face": "each element's outermost atom lies at a depth of 0.0 Å for Na and 0.8 Å for Te", "hse06_gap_eV": 2.72, "r2scan_rvv10_gap_without_spin_orbit_coupling_eV": 2.66, "spin_orbit_coupling_included": true, "bare_ionisation_energy_eV": 4.42, "bare_electron_affinity_eV": 1.7}, "film": {"formula": "Ga2O3", "space_group": "R-3c", "lattice_lengths_A": [4.985, 4.985, 13.421], "face": "(0001)", "cells_in_the_ending": 1, "outer_planes_before_relaxing": "Ga, O₃ at 0.8 Å, Ga at 1.6 Å, Ga at 2.2 Å", "on_the_relaxed_bare_face": "each element's outermost atom lies at a depth of 0.0 Å for Ga and 0.0 Å for O", "note": "The lattice lengths are the unstrained crystal's, and the bare levels the strained film's.", "hse06_gap_eV": 4.63, "r2scan_rvv10_gap_without_spin_orbit_coupling_eV": 3.53, "spin_orbit_coupling_included": true, "bare_ionisation_energy_eV": 8.18, "bare_electron_affinity_eV": 3.55}, "fit": "1 cell of Ga₂O₃(0001) on 1 of Na₂Te(111), with [2-1-10] along [10-1], in 22.6 Å² and 55 atoms; the film is strained by +2.5% and +2.5% in the plane and −1.6% along its normal", "values": {"valence_offset_eV": -1.25, "conduction_offset_eV": 0.66, "work_of_separation_J_per_m2": 1.48, "shortest_distance_across_A": 2.34, "interface_dipole_eV": 2.51, "alignment": "straddling (type I), with the lower conduction edge in Na₂Te and the higher valence edge in Na₂Te"}, "standard_errors": {}, "definitions": {"valence_offset_eV": "The film's valence edge less the substrate's.", "conduction_offset_eV": "The film's conduction edge less the substrate's.", "work_of_separation_J_per_m2": "The energy to part the interface into two relaxed slabs, with the film still strained.", "shortest_distance_across_A": "The shortest distance between an atom of the substrate and one of the film.", "interface_dipole_eV": "How far joining raises the film's levels against the substrate's, from where a common vacuum level puts them."}, "search": ["the learned potential PET-MAD, with D3's dispersion, relaxed 32 placings, and has a work of separation of 1.52 J/m² for this one", "Na₂Te ends, before relaxing and in one cell of its face, in Na, Te at 1.0 Å, Na at 2.1 Å", "Ga₂O₃ ends, before relaxing and in one cell of its face, in Ga, O₃ at 0.8 Å, Ga at 1.6 Å, Ga at 2.2 Å"], "other_endings": [], "bonding": "shortest distance across 2.34 Å (O–Na, the film's atom first); contacts within 1.17 times their covalent radii and 0.7 Å of both atoms' shortest: O–Na 13.3 per nm² at 2.34 Å, Ga–Te 4.4 per nm² at 2.69 Å, Ga–Na 4.4 per nm² at 3.00 Å", "structure": {"cell_A": [[5.108, 0.0, 0.0], [-2.554, 4.423, 0.0], [0.0, 0.0, 50.4]], "symbols": "Na Te Na Na Te Na Na Te Na Na Te Na Na Te Na Ga O O O Ga Ga O O O Ga Ga O O O Ga Ga O O O Ga Ga O O O Ga Ga O O O Ga Ga O O O Ga Ga O O O Ga", "substrate_atoms": 15, "positions_from_the_learned_potential_A": [[2.56, 1.48, 7.17], [0.0, 2.95, 8.04], [0.01, 0.01, 9.14], [-0.0, 2.95, 11.2], [0.0, 0.0, 12.25], [2.55, 1.47, 13.29], [0.0, 0.0, 15.38], [2.55, 1.47, 16.42], [0.0, 2.95, 17.46], [2.55, 1.47, 19.55], [-0.0, 2.95, 20.59], [2.55, 4.42, 21.54], [0.0, 2.93, 23.75], [2.56, 4.4, 24.61], [2.56, 1.45, 26.04], [2.56, 4.4, 43.23], [-1.6, 2.88, 43.15], [0.85, 1.55, 43.15], [0.77, 4.34, 43.15], [2.56, 1.45, 42.32], [0.01, 2.92, 41.95], [4.14, 1.45, 40.96], [1.77, 2.81, 40.96], [1.77, 0.08, 40.96], [2.56, 4.4, 40.12], [2.56, 1.45, 39.55], [1.01, 4.4, 38.74], [3.34, 3.06, 38.75], [0.78, 1.31, 38.75], [0.01, 2.92, 37.95], [2.56, 4.4, 37.34], [1.56, 2.92, 36.54], [-0.77, 4.26, 36.54], [-0.77, 1.58, 36.55], [2.56, 1.45, 35.75], [0.01, 2.92, 35.14], [1.01, 1.45, 34.34], [3.34, 0.11, 34.34], [3.34, 2.79, 34.34], [2.56, 4.4, 33.55], [2.56, 1.45, 32.93], [-1.0, 4.39, 32.14], [4.34, 1.32, 32.14], [1.79, 3.06, 32.14], [0.01, 2.92, 31.36], [2.56, 4.4, 30.75], [-1.56, 2.92, 29.93], [0.8, 1.57, 29.93], [0.79, 4.28, 29.93], [2.56, 1.45, 29.04], [0.01, 2.92, 28.59], [4.16, 1.49, 27.73], [1.73, 2.81, 27.73], [1.8, 0.04, 27.73], [2.56, 4.4, 27.32]], "relaxed_positions_A": [[2.56, 1.48, 7.17], [0.0, 2.95, 8.04], [0.01, 0.01, 9.14], [-0.0, 2.95, 11.2], [0.0, 0.0, 12.25], [2.55, 1.47, 13.29], [0.0, 0.0, 15.38], [2.55, 1.47, 16.42], [0.0, 2.95, 17.46], [2.55, 1.47, 19.55], [0.0, 2.95, 20.59], [2.55, 4.42, 21.55], [0.01, 2.93, 23.76], [2.56, 4.4, 24.63], [2.56, 1.45, 26.05], [2.56, 4.4, 43.23], [-1.6, 2.88, 43.15], [0.85, 1.55, 43.15], [0.78, 4.34, 43.15], [2.56, 1.45, 42.31], [0.01, 2.92, 41.94], [4.14, 1.45, 40.96], [1.77, 2.81, 40.96], [1.77, 0.08, 40.96], [2.56, 4.4, 40.12], [2.56, 1.45, 39.55], [1.01, 4.4, 38.74], [3.34, 3.06, 38.74], [0.78, 1.31, 38.74], [0.01, 2.92, 37.95], [2.56, 4.4, 37.33], [1.56, 2.92, 36.54], [-0.76, 4.27, 36.54], [-0.77, 1.58, 36.54], [2.56, 1.45, 35.75], [0.01, 2.92, 35.13], [1.01, 1.45, 34.34], [3.34, 0.11, 34.34], [3.34, 2.79, 34.34], [2.56, 4.4, 33.55], [2.56, 1.45, 32.93], [-1.0, 4.39, 32.15], [4.35, 1.32, 32.15], [1.79, 3.06, 32.15], [0.01, 2.92, 31.37], [2.56, 4.4, 30.74], [-1.56, 2.92, 29.95], [0.8, 1.57, 29.95], [0.78, 4.28, 29.95], [2.56, 1.45, 29.05], [0.01, 2.92, 28.6], [4.16, 1.49, 27.75], [1.73, 2.81, 27.75], [1.8, 0.05, 27.75], [2.56, 4.4, 27.32]], "largest_force_eV_per_A": 0.065}, "run_times": ["structure search with the learned potential PET-MAD and D3 (55 atoms): 160 s on 16 vCPUs (AMD EPYC).", "r²SCAN+rVV10 potentials and edges of a bulk crystal in our DFT code, 2 runs (3 to 10 atoms): 5 s each on 16 vCPUs (AMD EPYC).", "HSE06 band edges of a bulk crystal in our DFT code, 2 runs (3 to 10 atoms): 6 to 7 s each on 16 vCPUs (AMD EPYC).", "r²SCAN+rVV10 relaxation of a slab in our DFT code, 3 runs (15 to 55 atoms): 11 to 116 s each on 16 vCPUs (AMD EPYC).", "r²SCAN+rVV10 single point of a slab in our DFT code, 3 runs (15 to 55 atoms): 10 to 81 s each on 16 vCPUs (AMD EPYC)."]}